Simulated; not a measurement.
{"series": "Local modes of Li_Ga–H_i in β-Ga₂O₃, by charge", "what_changes": "the charge", "about": "These values are gathered from the members' own records, and the series may have further members that aren't given here. A pair of members is compared in the methods that have both. The methods disagree on it if two put it in opposite orders, each by more than any stated margin, and it's otherwise too close to tell if one is within that margin. Signs are counted likewise. A percentage is null where the mean size is within the margin. Agreement between methods doesn't show that they're right.", "quantities": [{"quantity": "the harmonic wavenumber of the highest local vibrational mode of the defect's light atoms and their neighbours, in cm⁻¹", "methods_and_checks": ["Plane-wave PAW DFT in VASP, by finite displacements, in cells of 64 to 224 sites. Each method relaxes the defect itself, on one fixed lattice. A mode counts as local only outside the host's phonon bands, so a defect with none may still vibrate faster than one whose mode lies in a gap between them. Another method's value is for the mode that is highest in r²SCAN, though it may not be that method's own highest. It's r²SCAN's value times their ratio, which may be from a smaller cell or fewer k-points. A small v is a vacancy. For modes of H, r²SCAN passed a check against 43 measured lines, mostly stretches, in Si, Ge, III–V and II–VI compounds and oxides. Taking the anharmonic fundamental where one is given, it was 3.3% off on average and 12% at worst, and its changes between defects in one host were 15% off, with the right sign in all 61 that were over 3%. Ten of those stretches have only a harmonic value, which was 5% too high on average. With the same anharmonic shifts, HSE06 was about 4% off (mostly too high), PBEsol 6% (mostly too low) and RPBE 3%."], "members": [{"member": "-1", "note": "In r²SCAN it lies 353% above the host's phonon bands. The light atom with the largest share is H (94%), which is nearest to O at 0.97 Å.", "r²SCAN": 3666.0, "HSE06": 3745.0, "PBEsol": 3493.0, "RPBE": 3586.0}, {"member": "0", "note": "In r²SCAN it lies 353% above the host's phonon bands. The light atom with the largest share is H (94%), which is nearest to O at 0.97 Å. A small gap between its levels may soften it.", "r²SCAN": 3661.0, "HSE06": 3744.0}, {"member": "+1", "note": "In r²SCAN it lies 352% above the host's phonon bands. The light atom with the largest share is H (94%), which is nearest to O at 0.97 Å.", "r²SCAN": 3656.0, "HSE06": 3740.0, "PBEsol": 3490.0, "RPBE": 3583.0}], "agreement": {"margin": 10.0, "all methods": {"on_each_member's_sign": {"agree": 3, "disagree": 0}, "on_each_pair's_order": {"agree": 0, "disagree": 0, "too_close_to_tell": 3}}, "HSE06 against r²SCAN": {"on_each_member's_sign": {"agree": 3, "disagree": 0}, "on_each_pair's_order": {"agree": 0, "disagree": 0, "too_close_to_tell": 3}, "mean_difference": 82.0, "mean_absolute_difference_as_percent_of_the_mean_size": 2.2, "mean_absolute_difference_in_changes_between_members_as_percent_of_their_mean_size": null}, "PBEsol against r²SCAN": {"on_each_member's_sign": {"agree": 2, "disagree": 0}, "on_each_pair's_order": {"agree": 0, "disagree": 0, "too_close_to_tell": 1}, "mean_difference": -170.0, "mean_absolute_difference_as_percent_of_the_mean_size": 4.6, "mean_absolute_difference_in_changes_between_members_as_percent_of_their_mean_size": null}, "RPBE against r²SCAN": {"on_each_member's_sign": {"agree": 2, "disagree": 0}, "on_each_pair's_order": {"agree": 0, "disagree": 0, "too_close_to_tell": 1}, "mean_difference": -76.5, "mean_absolute_difference_as_percent_of_the_mean_size": 2.1, "mean_absolute_difference_in_changes_between_members_as_percent_of_their_mean_size": null}}}]}